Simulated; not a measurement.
{"series": "Mn at the Σ7 (321)[-111] symmetric tilt boundary of fcc metals", "what_changes": "the host", "about": "These values are gathered from the members' own records, and the series may have further members that aren't given here. A pair of members is compared in the methods that have both. The methods disagree on it if two put it in opposite orders, each by more than any stated margin, and it's otherwise too close to tell if one is within that margin. Signs are counted likewise. A percentage is null where the mean size is within the margin. Agreement between methods doesn't show that they're right.", "quantities": [{"quantity": "segregation energy, in eV: the guest's lowest form at the boundary less its lowest in the bulk, so negative where it's bound", "methods_and_checks": ["r²SCAN relaxations, from a learned potential's search, with the other methods as single points on those structures, scaled to their own lattices. They're at 0 K, with one guest in a small periodic cell. In our tests on 14 cases in metals, twice the area moved the lowest segregation energy by 0.04 eV on average (6% of the mean size, and at most 0.20 eV), and the change in the work of separation by 0.05 eV on average (5% of the mean size, and at most 0.39 eV). Harder searches on other potentials found a form over 0.05 eV lower, in the bulk or at the boundary, in none of 40 random cases, and on the faces in 1 of 40. This sort missed its lab check, of segregation energies in metals. Differences between guests' enthalpies in one metal were off by 0.43 eV, or 139% of their measured size. The median of three of our higher-energy boundaries stood for a polycrystal. Ours is the lowest site's energy at 0 K, while a measurement is made hot, and averages over many sites."], "members": [{"member": "Cu", "r²SCAN": -0.36, "PBEsol": -0.24, "RPBE": -0.24}, {"member": "Rh", "r²SCAN": -0.07, "PBEsol": 0.0}, {"member": "Ir", "r²SCAN": -0.06, "RPBE": -0.02}]}, {"quantity": "change in the ideal work of separation, in eV for each guest, when the boundary is parted into two free faces, with the guest in its lowest form on or just under either face", "methods_and_checks": ["r²SCAN relaxations, from a learned potential's search, with the other methods as single points on those structures, scaled to their own lattices. They're at 0 K, with one guest in a small periodic cell. In our tests on 14 cases in metals, twice the area moved the lowest segregation energy by 0.04 eV on average (6% of the mean size, and at most 0.20 eV), and the change in the work of separation by 0.05 eV on average (5% of the mean size, and at most 0.39 eV). Harder searches on other potentials found a form over 0.05 eV lower, in the bulk or at the boundary, in none of 40 random cases, and on the faces in 1 of 40. This sort passed its lab check, of the sign of a guest's effect on cohesion in metals. Most of those measurements are loose, and the size of the change is unchecked."], "members": [{"member": "Cu", "r²SCAN": 0.2, "PBEsol": 0.29, "RPBE": 0.29}, {"member": "Rh", "note": "In r²SCAN, on the faces, the cell without the guest is magnetic, which may be an artefact.", "r²SCAN": -0.49}, {"member": "Ir", "r²SCAN": -0.87, "RPBE": -0.58}]}]}